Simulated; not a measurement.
{"formula": "La7Fe4C9", "space_group": "C2/m", "property": "Bader charges", "method": {"name": "r²SCAN, with Bader's analysis of the density", "program": "our DFT code", "known_error": "In our tests on over 100 crystals, our DFT code's and VASP's mean charges of an element differed by 0.01 e in the median, and by about 0.3 e at most, in perchlorates, where our DFT code's match a calculation with all the electrons."}, "notes": ["Sites are numbered by element in the order of the structure's list, and are given only where an element's atoms differ by 0.05 e or more.", "A Bader charge is not an oxidation state: in a salt it's usually smaller, and in an alloy it also counts how the atoms share the space.", "Our own script averages the atoms' charges, and gives any maximum of the density on a bond between two like atoms of a non-metal or metalloid to those atoms.", "Electrons between the atoms, as in an electride, count as an atom's unless the density has a maximum there.", "The remaining notes are on the crystal's structure and ground state.", "r²SCAN can give a metal moments that are too large, or that the real one lacks, and can choose the wrong order."], "values": {"mean_charges_e": {"La": 1.49, "Fe": 0.25, "C": -1.27}, "charges_of_unlike_sites_e": {"La1": 1.48, "La2": 1.39, "La3": 1.4, "La4": 1.68, "C1": -1.39, "C2": -0.95, "C3": -1.03, "C4": -1.53, "C5": -1.5}, "mean_basin_volumes_Å3": {"La": 22.2, "Fe": 15.0, "C": 14.0}}, "structure": {"cell": {"a": 11.75, "b": 5.408, "c": 11.55, "beta": 111.55}, "sites": [["La", "2a", 0, 0, 0], ["La", "4i", 0.1376, 0, 0.3169], ["La", "4i", 0.1475, 0, 0.6175], ["La", "4i", 0.3645, 0, 0.1499], ["Fe", "4i", 0.3706, 0, 0.8564], ["Fe", "4i", 0.4419, 0, 0.5712], ["C", "2b", 0, 0.5, 0], ["C", "4i", 0.1003, 0, 0.8325], ["C", "4i", 0.2203, 0, 0.862], ["C", "4i", 0.3913, 0, 0.3929], ["C", "4i", 0.395, 0, 0.709]], "relaxed_in": "r²SCAN", "starting_structure": "a guess, made by putting other elements into another crystal's structure, and relaxing or resizing it with learned potentials"}, "ground_state": {"method": "r²SCAN", "program": "our DFT code", "energy_above_hull_meV_per_atom": 0, "magnetic_order": "antiferromagnetic"}, "run_times": {"this_property": ["Our DFT code, r²SCAN single point with Bader charges (20 atoms, 288 k-points, spin-polarised): 3.8 min on 16 vCPUs (AMD EPYC)."]}}